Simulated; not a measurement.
{"formula": "SrPt3Al9", "space_group": "R32", "property": "Bader charges", "method": {"name": "r²SCAN, with Bader's analysis of an all-electron density by linearised augmented plane waves (LAPW), on the structure that was relaxed by PAW", "program": "The DFT code, after a first analysis in the DFT code", "known_error": "LAPW is used since a first analysis by PAW showed a very flat density between the atoms. There a small change of the density can create, remove or multiply the electrons outside the atoms, and the DFT code warns that even a small error or strain can change an atom's charge by over 1 e. We give no figure for LAPW's own error, and these values are for one functional, one volume and one k-mesh, and for its default basis. A larger basis can still change or remove a faint maximum."}, "notes": ["Sites are numbered by element in the order of the structure's list, and are given only where an element's atoms differ by 0.05 e or more.", "A Bader charge is not an oxidation state: in a salt it's usually smaller, and in an alloy it also counts how the atoms share the space.", "Our own script averages the atoms' charges, and gives any maximum of the density on a bond between two like atoms of a non-metal or metalloid to those atoms.", "Electrons between the atoms, as in an electride, count as an atom's unless the density has a maximum there.", "The values leave out spin–orbit coupling."], "structure": {"cell": {"a": 7.523, "c": 28.784}, "sites": [["Sr", "6c", 0, 0, 0.1667], ["Pt", "18f", 0, 0.6602, 0.417], ["Al", "6c", 0, 0, 0.0496], ["Al", "6c", 0, 0, 0.2839], ["Al", "6c", 0, 0, 0.3826], ["Al", "9d", 0.6677, 0, 0], ["Al", "9e", 0.7995, 0, 0.5], ["Al", "18f", 0, 0.3251, 0.569]], "relaxed_in": "r²SCAN", "starting_structure": "a guess, made by putting other elements into another crystal's structure, and relaxing or resizing it with learned potentials"}, "values": {"mean_charges_e": {"Sr": 1.26, "Pt": -4.69, "Al": 1.5}, "charges_of_unlike_sites_e": {"Al1": 1.37, "Al2": 1.38, "Al3": 1.18, "Al4": 1.67, "Al5": 1.28, "Al6": 1.7}, "mean_basin_volumes_Å3": {"Sr": 17.3, "Pt": 40.8, "Al": 10.2}, "electrons_outside_the_atoms_per_formula_unit": 0.65}, "ground_state": {"method": "r²SCAN", "program": "dft", "energy_above_hull_meV_per_atom": 0, "magnetic_order": "none"}, "notes_on_the_results": {"notes": ["The density has maxima away from the nuclei, whose 0.65 electrons per formula unit belong to no atom.", "Those maxima are faint: on the way to a nearby nucleus the density falls by at most 0.4%. The charges of a formula unit's atoms add up to the electrons outside the atoms, and so depend on them too.", "Without the faint maxima, the charge of one of Al's sites would be about 0.44 e lower, by a rough estimate that shares each maximum equally among its nearest atoms.", "No other run in this record confirms LAPW's figures."]}, "run_times": {"this_property": ["r²SCAN single point with Bader charges (26 atoms, 196 k-points): 28 s on 16 vCPUs (AMD EPYC).", "r²SCAN all-electron LAPW single point with Bader charges (26 atoms, 196 k-points): 9.1 min on 4 vCPUs (Intel Xeon).", "Together these used 44 vCPU-minutes."]}}